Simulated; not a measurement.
{"series": "Adsorption of trimethylsilyl compounds, Me3SiX, on amorphous InGaZnO₄ with 6.9 OH per nm²", "what_changes": "the group X", "about": "These values are gathered from the members' own records, and the series may have further members that aren't given here. A pair of members is compared in the methods that have both. The methods disagree on it if two put it in opposite orders, each by more than any stated margin, and it's otherwise too close to tell if one is within that margin. Signs are counted likewise. A percentage is null where the mean size is within the margin. Agreement between methods doesn't show that they're right.", "quantities": [{"quantity": "adsorption energy, in eV", "methods_and_checks": ["Plane-wave PAW DFT, with one adsorbate in a periodic slab's cell. A learned potential proposed the poses, r²SCAN+rVV10 relaxed the best, and the other functionals took its lowest structure, which they relaxed again on metals and left as it was elsewhere, so another form may be lower in them. Each value is for the lowest structure found in which the adsorbate stays whole, counted from the clean slab and the free adsorbate, and is negative for binding. A member that reacted in every start, or in effect in its lowest structure, is missing. Reactions weren't searched for and no barrier was calculated, so a member with no remark on a lower product may be only metastable too. Members can also differ in their cell, as each one's coverage shows, and unlike surfaces in their slab's thickness and in how fully they're ended."], "members": [{"member": "SiHMe3", "note": "0.9 per nm²; no bond to the surface; counted from a metastable form of the clean slab; its class is unchecked against measurements", "r²SCAN+rVV10": -0.59, "rev-vdW-DF2": -0.54, "RPBE-D3": -0.69, "HSE06-D3": -0.69, "ωB97M-V": -0.61}, {"member": "SiMe4", "note": "0.9 per nm²; no bond to the surface; counted from a metastable form of the clean slab; its class is unchecked against measurements", "r²SCAN+rVV10": -0.6, "rev-vdW-DF2": -0.5, "RPBE-D3": -0.64, "HSE06-D3": -0.69, "ωB97M-V": -0.6}, {"member": "SiMe3Cl", "note": "0.9 per nm²; Si bonded to the surface's O at 1.86 Å, hydrogen-bonded, with 1 Si–Cl bond much stretched, reaching below the outermost atoms; counted from a metastable form of the clean slab; the search also met a lower product of a reaction, at -1.83 eV in r²SCAN+rVV10; its class is unchecked against measurements; its own record has a doubt", "r²SCAN+rVV10": -0.83, "rev-vdW-DF2": -0.59, "RPBE-D3": -0.52, "HSE06-D3": -0.84, "ωB97M-V": -0.83}, {"member": "SiMe3(NMe2)", "note": "0.9 per nm²; hydrogen-bonded, reaching below the outermost atoms; counted from a metastable form of the clean slab; its class is unchecked against measurements", "r²SCAN+rVV10": -1.02, "rev-vdW-DF2": -0.88, "RPBE-D3": -1.02, "HSE06-D3": -1.07, "ωB97M-V": -1.0}, {"member": "SiMe3(NHSiMe3)", "note": "0.9 per nm²; hydrogen-bonded; counted from a metastable form of the clean slab; its class is unchecked against measurements", "r²SCAN+rVV10": -1.34, "rev-vdW-DF2": -1.16, "RPBE-D3": -1.27, "HSE06-D3": -1.47, "ωB97M-V": -1.33}], "agreement": {"margin": 0.05, "all methods": {"on_each_member's_sign": {"agree": 5, "disagree": 0}, "on_each_pair's_order": {"agree": 7, "disagree": 2, "too_close_to_tell": 1}}, "rev-vdW-DF2 against r²SCAN+rVV10": {"on_each_member's_sign": {"agree": 5, "disagree": 0}, "on_each_pair's_order": {"agree": 8, "disagree": 0, "too_close_to_tell": 2}, "mean_difference": 0.142, "mean_absolute_difference_as_percent_of_the_mean_size": 16.2, "mean_absolute_difference_in_changes_between_members_as_percent_of_their_mean_size": 24.0}, "RPBE-D3 against r²SCAN+rVV10": {"on_each_member's_sign": {"agree": 5, "disagree": 0}, "on_each_pair's_order": {"agree": 7, "disagree": 2, "too_close_to_tell": 1}, "mean_difference": 0.048, "mean_absolute_difference_as_percent_of_the_mean_size": 11.9, "mean_absolute_difference_in_changes_between_members_as_percent_of_their_mean_size": 48.4}, "HSE06-D3 against r²SCAN+rVV10": {"on_each_member's_sign": {"agree": 5, "disagree": 0}, "on_each_pair's_order": {"agree": 9, "disagree": 0, "too_close_to_tell": 1}, "mean_difference": -0.076, "mean_absolute_difference_as_percent_of_the_mean_size": 8.7, "mean_absolute_difference_in_changes_between_members_as_percent_of_their_mean_size": 15.1}, "ωB97M-V against r²SCAN+rVV10": {"on_each_member's_sign": {"agree": 5, "disagree": 0}, "on_each_pair's_order": {"agree": 9, "disagree": 0, "too_close_to_tell": 1}, "mean_difference": 0.002, "mean_absolute_difference_as_percent_of_the_mean_size": 1.1, "mean_absolute_difference_in_changes_between_members_as_percent_of_their_mean_size": 4.7}}}]}